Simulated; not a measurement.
{"material": "amorphous Al₄₉Si₄₁Sc₁₀ oxide", "family": "silicate, aluminate and oxynitride glasses", "design": {"Al": 49, "Mg": 0, "Sr": 0, "La": 0, "Y": 0, "Sc": 10, "Ta": 0, "Ti": 0, "nitrogen": 0}, "nominal_atomic_percent": {"Al": 18.11, "Si": 15.16, "Sc": 3.7, "O": 63.03}, "method": "One small cell of this glass, which a learned potential quenched from the melt. r²SCAN in the DFT code relaxed the atoms without spin, in a cell whose volume the potential had set, and HSE06 was run on the result. A gap lies between a cell's highest filled and lowest empty levels at Γ, so tail and defect states count. The formation energy is from the elements' crystals and O₂ and N₂ molecules, with no correction. The quench is many orders of magnitude faster than any real melt's, and the glass has no hydrogen or pores, so a deposited film may be denser or lighter. This composition may crystallise or unmix when it is really melted.", "check_against_measurements": "None of these values has been checked against measurements.", "atoms_in_the_cell": {"Al": 15, "O": 53, "Sc": 3, "Si": 13}, "shows_crystalline_order": false, "formation_energy_ev_per_atom": -3.082, "r2scan_gap_ev": 4.177, "hse06_gap_ev": 5.647, "relaxation": {"converged": true, "steps": 7, "energy_change_ev": -0.088, "largest_force_left_ev_per_angstrom": 0.025}, "structure_from_the_learned_potential": {"cubic_cell_side_angstrom": 10.31, "positions_angstrom": {"Al": [[9.938, 4.646, 0.891], [3.001, 7.491, 9.366], [0.719, 2.771, 3.247], [4.917, 8.024, 0.808], [4.796, 5.014, 9.734], [6.79, 4.273, 7.208], [7.373, 4.044, 10.258], [9.255, 2.286, 5.734], [8.425, 6.703, 5.637], [8.023, 2.428, 2.714], [3.231, 10.187, 8.998], [3.652, 2.28, 3.758], [1.916, 8.044, 4.652], [0.935, 2.014, 0.207], [6.331, 2.889, 4.943]], "O": [[6.095, 4.636, 5.577], [9.087, 8.212, 6.35], [6.659, 3.572, 3.23], [5.302, 5.765, 3.262], [5.506, 2.919, 7.423], [9.438, 2.467, 3.922], [4.329, 6.505, 5.645], [0.791, 3.708, 0.062], [7.571, 10.151, 9.459], [0.509, 4.43, 2.712], [4.072, 8.921, 9.853], [8.487, 3.697, 1.409], [2.025, 2.646, 4.504], [8.372, 9.521, 4.247], [1.522, 7.532, 0.02], [4.054, 3.498, 2.586], [3.577, 0.683, 3.015], [5.852, 4.462, 0.902], [3.962, 8.738, 2.095], [6.861, 7.047, 5.022], [3.858, 3.597, 9.305], [1.881, 7.127, 6.182], [3.388, 6.247, 8.135], [0.829, 8.954, 2.092], [2.563, 4.642, 6.119], [9.484, 6.096, 4.392], [7.676, 2.855, 6.359], [10.082, 6.442, 1.69], [10.256, 6.668, 8.278], [7.763, 7.511, 8.816], [4.76, 2.222, 5.02], [0.701, 9.2, 5.155], [0.307, 3.171, 6.349], [4.498, 0.98, 8.465], [5.817, 9.579, 3.741], [6.615, 10.306, 6.22], [4.243, 6.519, 0.158], [7.864, 1.134, 1.523], [3.362, 8.944, 4.637], [9.282, 8.514, 0.315], [6.364, 4.851, 8.852], [8.167, 5.586, 7.097], [1.624, 6.737, 3.564], [2.296, 8.95, 8.182], [2.742, 2.332, 7.176], [7.185, 1.478, 4.142], [9.813, 1.189, 9.955], [9.407, 0.617, 6.24], [6.619, 8.241, 0.774], [8.742, 5.196, 9.81], [1.186, 1.675, 1.983], [2.24, 0.822, 10.097], [7.441, 2.377, 9.475]], "Sc": [[6.557, 1.143, 7.784], [0.67, 8.193, 7.374], [2.24, 10.217, 1.625]], "Si": [[5.642, 6.049, 4.844], [8.747, 6.233, 8.53], [8.259, 1.167, 10.287], [3.075, 6.093, 6.564], [0.28, 5.961, 3.254], [5.41, 4.336, 2.478], [7.774, 8.576, 10.039], [4.067, 2.559, 8.112], [4.252, 9.544, 3.481], [1.876, 3.2, 6.107], [9.465, 9.544, 5.432], [0.313, 7.9, 0.994], [6.95, 10.26, 4.641]]}}, "structure_relaxed_by_dft": {"cubic_cell_side_angstrom": 10.31, "positions_angstrom": {"Al": [[9.944, 4.639, 0.877], [3.007, 7.508, 9.365], [0.726, 2.787, 3.253], [4.933, 8.042, 0.793], [4.804, 5.007, 9.749], [6.812, 4.265, 7.211], [7.386, 4.038, 10.257], [9.268, 2.265, 5.725], [8.413, 6.713, 5.633], [8.024, 2.415, 2.719], [3.234, 10.191, 8.993], [3.658, 2.281, 3.751], [1.879, 8.044, 4.604], [0.958, 2.052, 0.187], [6.328, 2.871, 4.962]], "O": [[6.086, 4.629, 5.596], [9.092, 8.205, 6.365], [6.653, 3.546, 3.243], [5.299, 5.737, 3.281], [5.545, 2.88, 7.409], [9.449, 2.471, 3.921], [4.305, 6.499, 5.637], [0.813, 3.739, 0.035], [7.603, 10.151, 9.469], [0.495, 4.431, 2.7], [4.111, 8.922, 9.813], [8.501, 3.676, 1.396], [2.034, 2.657, 4.5], [8.32, 9.474, 4.26], [1.575, 7.584, 0.076], [4.056, 3.484, 2.565], [3.547, 0.674, 3.035], [5.858, 4.461, 0.908], [3.96, 8.756, 2.07], [6.833, 7.047, 5.046], [3.857, 3.62, 9.253], [1.845, 7.126, 6.148], [3.358, 6.283, 8.122], [0.812, 8.977, 2.125], [2.563, 4.636, 6.144], [9.462, 6.094, 4.383], [7.7, 2.863, 6.347], [10.076, 6.446, 1.676], [10.25, 6.717, 8.319], [7.739, 7.505, 8.841], [4.758, 2.215, 5.009], [0.67, 9.204, 5.107], [0.32, 3.138, 6.362], [4.505, 0.997, 8.481], [5.783, 9.596, 3.759], [6.593, 0.002, 6.237], [4.256, 6.526, 0.147], [7.866, 1.126, 1.534], [3.346, 8.911, 4.61], [9.314, 8.514, 0.296], [6.367, 4.827, 8.853], [8.183, 5.593, 7.103], [1.611, 6.726, 3.531], [2.272, 8.964, 8.198], [2.76, 2.312, 7.166], [7.214, 1.466, 4.179], [9.832, 1.209, 9.972], [9.39, 0.594, 6.233], [6.64, 8.253, 0.798], [8.748, 5.19, 9.798], [1.185, 1.711, 1.973], [2.247, 0.827, 10.107], [7.453, 2.366, 9.478]], "Sc": [[6.564, 1.108, 7.812], [0.678, 8.206, 7.362], [2.203, 10.25, 1.638]], "Si": [[5.63, 6.033, 4.856], [8.745, 6.25, 8.539], [8.281, 1.173, 10.302], [3.046, 6.11, 6.56], [0.263, 5.953, 3.242], [5.416, 4.316, 2.482], [7.792, 8.58, 10.058], [4.094, 2.562, 8.085], [4.228, 9.535, 3.467], [1.884, 3.186, 6.11], [9.436, 9.52, 5.415], [0.332, 7.912, 1.016], [6.931, 10.253, 4.655]]}}, "run_times": ["a learned potential's quench at 7 K/ps in LAMMPS, 4 melts to a run, 4 runs (403 atoms): 3,317 to 4,149 s each on 4 vCPUs (AMD EPYC, Intel Xeon).", "a learned potential's quench of 6 small cells in LAMMPS (81 atoms): 198 s on 4 vCPUs (Intel Xeon).", "r²SCAN relaxation, 6 runs (81 to 84 atoms): 27 to 55 s each on 16 vCPUs (AMD EPYC, Intel Xeon).", "r²SCAN single point, 6 runs (81 to 84 atoms): 6 to 19 s each on 16 vCPUs (AMD EPYC, Intel Xeon).", "HSE06 single point, 6 runs (81 to 84 atoms): 14 to 33 s each on 16 vCPUs (AMD EPYC, Intel Xeon)."]}